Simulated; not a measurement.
{"property": "nucleation of a metal on a surface: a small cluster, flat against heaped", "metal": "Au", "atoms": 3, "substrate": "Cu(111)", "series": ["Au clusters on Cu(111), by the number of atoms", "Clusters of 3 atoms on Cu(111), by the metal", "Clusters of 3 Au atoms, by the substrate"], "slab": "The slab was cut from the bulk crystal, and its lowest 32 atoms are held. Its cell has 64 atoms.", "method": "Plane-wave PAW DFT, with a dipole correction, a 3×3 k-mesh and 0.15 eV of Gaussian smearing, from which the energies are extrapolated to none. r²SCAN+rVV10 (cutoff 450 eV) chose the structures. RPBE (420 eV) and PBEsol (420 eV) relaxed those again wherever they give a value, with no wider search. Each of these has its own lattice constant. In the DFT code each final energy had a search for lower electronic states with collinear spins, which doesn't try every magnetic order. There is no spin–orbit, zero-point or thermal term, and no vibrations were calculated. The free atom is in each method's lowest state, which needn't be the real atom's.", "search": "The learned potentials PET-MAD-S v1.6.0 and PET-OMat-S v1.0.0 (with D3) relaxed 200 random, grown and altered starts, and any that split or came within 4.3 Å of its periodic image was dropped. r²SCAN+rVV10 at 450 eV on a 2×2 k-mesh shifted off Γ began to relax 15 of their low structures, and went on with 8, of which 4 had the full settings. A potential also chose some of the relaxations' steps, but every structure here ends on DFT's own forces (at most 0.06 eV/Å, or 0.08 in the other relaxed methods).", "definitions": "A cluster is heaped if an atom sits on top of others, or stands over 1.2 Å above one and clearly further from the slab, so an upright one counts. Any other is called flat, and can be tilted, puckered or even three-dimensional. Either may be a saddle. One under which a bond of the slab has parted counts apart, as reacted. Reactions, alloying and defects weren't searched for. But for their difference, the energies are of the lower of flat and heaped, and a positive binding is a gain.", "known_errors": "This method missed our own marks against measurements. In r²SCAN+rVV10, dimers' binding on metals had a median error of 47% (0.09 eV; always guessing the measured median gives 34%), too strong in 6 of 14, with the right sign in 10 of 11 changes over 0.1 eV. Lone atoms' binding, nearly all on metals, had a median error of 26% (0.53 eV; always guessing the measured median gives 15%), too strong in 21 of 26, with the right sign in 48 of 62 changes over 0.1 eV. Whether the flat cluster of six is the lower gave the observed wetting in 50 of 59 pairs, and wrongly said 'wets' in 9 and 'does not wet' in 0, while guessing that metals alone are wetted gets 50. No nitride, silica or passivated face was among these. A search of twice the effort from another seed, on 25 random pairs of this sort, ended over 0.1 eV lower for 8 of 129 structures and as much higher for 1 (by at most 1.2 eV, or 11% of that one's binding against free atoms). It found 6 forms that the first hadn't, and missed 3. With a denser mesh (and a metal one layer thicker) or a wider sheet, the binding per atom of 12 clusters of four against free atoms moved by at most 0.09 eV (2%). Heaped less flat moved by at most 0.11 eV (10% of its mean size), but for one case whose new search missed the lowest heap, by 2.0 eV.", "energies_eV": {"heaped less flat, for the whole cluster (positive if flat is lower)": {"r²SCAN+rVV10": 1.14, "RPBE": 0.67, "PBEsol": 1.05}, "binding per atom, against lone adatoms": {"r²SCAN+rVV10": 0.13, "RPBE": 0.03, "PBEsol": 0.16}, "binding of the last atom, against a lone adatom": {"r²SCAN+rVV10": 0.32, "RPBE": 0.14, "PBEsol": 0.36}, "energy per atom over the bulk metal": {"r²SCAN+rVV10": 0.23, "RPBE": -0.03, "PBEsol": 0.25}, "binding per atom, against free atoms": {"r²SCAN+rVV10": 3.59, "RPBE": 2.48, "PBEsol": 3.48}}, "agreement_on_the_sign": {"heaped less flat, for the whole cluster (positive if flat is lower)": "all 3 methods agree", "binding per atom, against lone adatoms": "too close to tell, as a value is within 0.04 eV of zero"}, "structures_in_r²SCAN+rVV10": {"surface_cell_ang": [[10.07, 0.0], [5.04, 8.72]], "flat": {"shape": "a line", "raised_atoms": 0, "distances_between_neighbours_ang": [2.7, 2.7], "each_atom's_nearest_in_the_slab_ang": ["Cu 2.50, Cu 2.51, Cu 2.62", "Cu 2.57, Cu 2.59, Cu 2.59", "Cu 2.50, Cu 2.51, Cu 2.61"], "heights_over_the_clean_slab's_highest_atom_but_H_ang": [2.04, 2.12, 2.04], "largest_move_of_a_slab_atom_but_H_ang": 0.1, "bader_charge_e": -0.77, "atoms'_Hirshfeld_moments_muB": [0.0, 0.0, 0.0], "moment_of_the_cell_muB": 0.0, "work_function_eV": 4.68, "binding_within_the_cluster_lifted_off_and_frozen_eV": 3.63, "binding_of_that_frozen_cluster_to_the_slab_eV": 7.15, "distance_to_its_periodic_image_ang": 4.7, "atoms_from_its_middle_ang": ["Au 2.70 0.03 -0.03", "Au 0.00 -0.05 0.05", "Au -2.70 0.02 -0.03"], "nearest_slab_atoms_ang": ["Cu 2.52 1.42 -2.09", "Cu -2.54 1.42 -2.09", "Cu 3.81 -0.86 -2.09", "Cu -3.82 -0.86 -2.09", "Cu -0.01 1.41 -2.07", "Cu 1.28 -0.84 -2.05", "Cu -1.29 -0.84 -2.05", "Cu 5.03 1.34 -1.97"]}, "heaped": {"shape": "planar", "raised_atoms": 1, "distances_between_neighbours_ang": [2.61, 2.61, 3.51], "each_atom's_nearest_in_the_slab_ang": ["Cu 4.18", "Cu 2.49, Cu 2.51, Cu 2.56", "Cu 2.48, Cu 2.51, Cu 2.54"], "heights_over_the_clean_slab's_highest_atom_but_H_ang": [3.96, 2.03, 2.02], "largest_move_of_a_slab_atom_but_H_ang": 0.07, "bader_charge_e": -0.64, "atoms'_Hirshfeld_moments_muB": [0.0, 0.0, 0.0], "moment_of_the_cell_muB": 0.0, "work_function_eV": 5.03, "binding_within_the_cluster_lifted_off_and_frozen_eV": 3.79, "binding_of_that_frozen_cluster_to_the_slab_eV": 5.85, "distance_to_its_periodic_image_ang": 6.7, "atoms_from_its_middle_ang": ["Au 0.00 -0.01 1.29", "Au 1.72 0.33 -0.64", "Au -1.72 -0.32 -0.65"], "nearest_slab_atoms_ang": ["Cu -0.57 -1.11 -2.70", "Cu 0.62 1.14 -2.71", "Cu -1.90 1.14 -2.69", "Cu 1.94 -1.11 -2.69", "Cu -3.14 -1.08 -2.62", "Cu 3.17 1.10 -2.60"]}}, "lone_adatom": {"binding_against_the_free_atom_eV": {"r²SCAN+rVV10": 3.46, "RPBE": 2.45, "PBEsol": 3.32}, "in_r²SCAN+rVV10": {"each_atom's_nearest_in_the_slab_ang": ["Cu 2.50, Cu 2.50, Cu 2.50"], "heights_over_the_clean_slab's_highest_atom_but_H_ang": [1.99], "largest_move_of_a_slab_atom_but_H_ang": 0.06, "bader_charge_e": -0.32, "atoms'_Hirshfeld_moments_muB": [0.0], "moment_of_the_cell_muB": 0.0, "work_function_eV": 4.73}}, "free_atom's_unpaired_electrons": {"r²SCAN+rVV10": 1.0, "RPBE": 1.0, "PBEsol": 1.0}, "bulk_metal_cohesive_energy_eV": {"r²SCAN+rVV10": 3.82, "RPBE": 2.46, "PBEsol": 3.73}, "clean_slab_in_r²SCAN+rVV10": {"work_function_eV": 4.93}, "other_runs": "Those of the lone adatom, the clean slab and the other references are in this pair's record of two atoms, and each smaller cluster's in its own.", "run_times": ["search for a cluster's structures on the learned potential PET-MAD-S v1.6.0 (67 atoms): 221 s on 8 vCPUs (Intel Xeon).", "search for a cluster's structures on the learned potential PET-OMat-S v1.0.0 (67 atoms): 129 s on 8 vCPUs (Intel Xeon).", "r²SCAN+rVV10 points of a first look at a cluster (first steps chosen on PET-MAD-S v1.6.0, corrected to them), in the DFT code, 8 runs (67 atoms): 60 to 189 s each on 8 vCPUs (AMD EPYC, Intel Xeon).", "r²SCAN+rVV10 points of a first look at a cluster (first steps chosen on PET-OMat-S v1.0.0, corrected to them), in the DFT code, 7 runs (67 atoms): 53 to 104 s each on 8 vCPUs (AMD EPYC, Intel Xeon).", "r²SCAN+rVV10 points that relax a cluster (first steps chosen on PET-OMat-S v1.0.0, corrected to them), in the DFT code, 2 runs (67 atoms): 178 to 207 s each on 8 vCPUs (AMD EPYC).", "r²SCAN+rVV10 points that relax a cluster, with the search for lower states (first steps chosen on PET-OMat-S v1.0.0, corrected to them), in the DFT code, 4 runs (67 atoms): 333 to 896 s each on 16 vCPUs (AMD EPYC, Intel Xeon).", "RPBE points that relax a cluster, with the search for lower states (first steps chosen on PET-OMat-S v1.0.0, corrected to them), in the DFT code, 2 runs (67 atoms): 316 to 639 s each on 16 vCPUs (Intel Xeon, Intel Xeon 6975P-C).", "PBEsol points that relax a cluster, with the search for lower states (first steps chosen on PET-OMat-S v1.0.0, corrected to them), in the DFT code, 2 runs (67 atoms): 158 to 595 s each on 16 vCPUs (AMD EPYC, Intel Xeon).", "r²SCAN+rVV10 single points of a cluster lifted off its slab, with the search for lower states, in the DFT code, 2 runs (3 atoms): 30 to 40 s each on 8 vCPUs (AMD EPYC)."]}